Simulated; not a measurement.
{"series": "Selective deposition: MoCp₂H₂ [bis(cyclopentadienyl)dihydridomolybdenum] on a layer of Hacac [acetylacetone (enol)] on each surface", "what_changes": "the surface", "about": "These values are gathered from the members' own records, and the series may have further members that aren't given here. A pair of members is compared in the methods that have both. The methods disagree on it if two put it in opposite orders, each by more than any stated margin, and it's otherwise too close to tell if one is within that margin. Signs are counted likewise. A percentage is null where the mean size is within the margin. Agreement between methods doesn't show that they're right.", "quantities": [{"quantity": "the whole precursor's adsorption energy on the full layer, in eV", "methods_and_checks": ["Plane-wave PAW DFT on slabs in the DFT code. Learned potentials proposed the structures, r²SCAN+rVV10 converged them, and any other method is a single point on those. Energies have no zero-point terms. Each member has the fastest of its searched reactions, by transition-state theory at 250 °C and 10 Pa, so the sort can change along the series. A product can fall back until its by-product leaves, or until a further step uses it up, which is assumed to take a second. An H atom that splits off an arriving molecule on a metal is assumed not to return. The layer is one packing in a small periodic cell, on an ideal slab, and a missing molecule repeats in every cell. A real layer has a range of gaps, and boundaries and dirt, and can spread aside to make room. A co-reactant can also change it, as by hydrolysing a silane's remaining ligands. So these numbers don't say whether a real film grows. No barrier in a layer has been checked against a measurement. Forty cases on layers were searched again, from another seed and with twice the effort. In r²SCAN+rVV10, 76 bound states moved by 0.06 eV on average (5% of the binding), and three were lower by 0.2 to 0.9 eV. 126 reactions' tops moved by 0.15 eV (13% of their mean distance from the gas's level): 12 were lower by 0.2 to 1.3 eV, and 14 higher by 0.2 to 1.0. So the fastest rate at 250 °C moved over a hundredfold on 17 of 75 faces. Both searches share their potentials and their rules for sites, and can miss the same path. These are calculated steps on ideal slabs, and no forecast of whether or where a film grows, even where the methods agree. A rule that we built on such steps called 22 of 50 published cases of selective deposition rightly (44%), where always saying “no selectivity” gets 25."], "members": [{"member": "bare Mo(110)", "r²SCAN+rVV10": -0.61, "rev-vdW-DF2": -0.53, "optB88-vdW": -0.73}, {"member": "bare W(110)", "r²SCAN+rVV10": -0.58, "rev-vdW-DF2": -0.48, "optB88-vdW": -0.68}]}, {"quantity": "the energy of the fastest reaction's top on the full layer, from the reactants, in eV"}, {"quantity": "the whole precursor's adsorption energy on the layer with one molecule missing, in eV", "methods_and_checks": ["Plane-wave PAW DFT on slabs in the DFT code. Learned potentials proposed the structures, r²SCAN+rVV10 converged them, and any other method is a single point on those. Energies have no zero-point terms. Each member has the fastest of its searched reactions, by transition-state theory at 250 °C and 10 Pa, so the sort can change along the series. A product can fall back until its by-product leaves, or until a further step uses it up, which is assumed to take a second. An H atom that splits off an arriving molecule on a metal is assumed not to return. The layer is one packing in a small periodic cell, on an ideal slab, and a missing molecule repeats in every cell. A real layer has a range of gaps, and boundaries and dirt, and can spread aside to make room. A co-reactant can also change it, as by hydrolysing a silane's remaining ligands. So these numbers don't say whether a real film grows. No barrier in a layer has been checked against a measurement. Forty cases on layers were searched again, from another seed and with twice the effort. In r²SCAN+rVV10, 76 bound states moved by 0.06 eV on average (5% of the binding), and three were lower by 0.2 to 0.9 eV. 126 reactions' tops moved by 0.15 eV (13% of their mean distance from the gas's level): 12 were lower by 0.2 to 1.3 eV, and 14 higher by 0.2 to 1.0. So the fastest rate at 250 °C moved over a hundredfold on 17 of 75 faces. Both searches share their potentials and their rules for sites, and can miss the same path. These are calculated steps on ideal slabs, and no forecast of whether or where a film grows, even where the methods agree. A rule that we built on such steps called 22 of 50 published cases of selective deposition rightly (44%), where always saying “no selectivity” gets 25."], "members": [{"member": "bare Mo(110)", "r²SCAN+rVV10": -0.83, "rev-vdW-DF2": -0.69, "optB88-vdW": -0.93}, {"member": "bare W(110)", "r²SCAN+rVV10": -2.69, "rev-vdW-DF2": -2.08, "optB88-vdW": -1.89}]}, {"quantity": "the energy of the fastest reaction's top on the layer with one molecule missing, from the reactants, in eV"}]}